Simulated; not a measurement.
{"series": "Al clusters on Ti(0001)", "what_changes": "the number of atoms", "about": "These values are gathered from the members' own records, and the series may have further members that aren't given here. A pair of members is compared in the methods that have both. The methods disagree on it if two put it in opposite orders, each by more than any stated margin, and it's otherwise too close to tell if one is within that margin. Signs are counted likewise. A percentage is null where the mean size is within the margin. Agreement between methods doesn't show that they're right.", "quantities": [{"quantity": "binding of the last atom, against a lone adatom, in eV", "methods_and_checks": ["Slab DFT in our DFT code, on the lowest flat and heaped clusters that a search with learned potentials and DFT found. Each semilocal method relaxed those, and any hybrid's or VASP's values are single points. A positive binding is a gain. One that breaks or much stretches a bond of the slab counts as reacted, and is used only where no other was found, or where most clusters react. A cluster is heaped if an atom sits on top of others, or stands over 1.2 Å above one and clearly further from the slab, so an upright one counts. Any other is called flat, and can be tilted, puckered or even three-dimensional. Either may be a saddle. This method missed our own marks against measurements. In r²SCAN+rVV10, dimers' binding on metals had a median error of 47% (0.09 eV; always guessing the measured median gives 34%), too strong in 6 of 14, with the right sign in 10 of 11 changes over 0.1 eV. Lone atoms' binding, nearly all on metals, had a median error of 26% (0.53 eV; always guessing the measured median gives 15%), too strong in 21 of 26, with the right sign in 48 of 62 changes over 0.1 eV. Whether the flat cluster of six is the lower gave the observed wetting in 50 of 59 pairs, and wrongly said 'wets' in 9 and 'does not wet' in 0, while guessing that metals alone are wetted gets 50. No nitride, silica or passivated face was among these. The search can miss a form's lowest cluster, and the slab, its mesh or a sheet's cell can be too small. A search of twice the effort from another seed, on 25 random pairs whose surface mostly stays intact, ended over 0.1 eV lower for 8 of 129 structures and as much higher for 1 (by at most 1.2 eV, or 11% of that one's binding against free atoms). It found 6 forms that the first hadn't, and missed 3. With a denser mesh (and a metal one layer thicker) or a wider sheet, the binding per atom of 12 clusters of four against free atoms moved by at most 0.09 eV (2%). Heaped less flat moved by at most 0.11 eV (10% of its mean size), but for one case whose new search missed the lowest heap, by 2.0 eV."], "members": [{"member": "2 atoms", "note": "Its own record lists doubts.", "PBEsol": 0.27, "r²SCAN+rVV10": 0.34, "RPBE": 0.17}, {"member": "3 atoms", "note": "Its own record lists doubts.", "PBEsol": 0.35, "r²SCAN+rVV10": 0.47, "RPBE": 0.36}, {"member": "4 atoms", "note": "Its own record lists doubts.", "PBEsol": 0.35, "r²SCAN+rVV10": 0.56, "RPBE": 0.31}, {"member": "5 atoms", "note": "Its own record lists doubts.", "PBEsol": 0.48, "r²SCAN+rVV10": 0.6, "RPBE": 0.44}, {"member": "6 atoms", "note": "A reacted structure lies 0.4 eV lower in PBEsol. Its own record lists doubts.", "PBEsol": 0.41, "r²SCAN+rVV10": 0.58, "RPBE": 0.5}], "agreement": {"margin": 0.05, "all methods": {"on_each_member's_sign": {"agree": 5, "disagree": 0}, "on_each_pair's_order": {"agree": 6, "disagree": 1, "too_close_to_tell": 3}}, "r²SCAN+rVV10 against PBEsol": {"on_each_member's_sign": {"agree": 5, "disagree": 0}, "on_each_pair's_order": {"agree": 6, "disagree": 0, "too_close_to_tell": 4}, "mean_difference": 0.138, "mean_absolute_difference_as_percent_of_the_mean_size": 37.1, "mean_absolute_difference_in_changes_between_members_as_percent_of_their_mean_size": 68.8}, "RPBE against PBEsol": {"on_each_member's_sign": {"agree": 5, "disagree": 0}, "on_each_pair's_order": {"agree": 8, "disagree": 1, "too_close_to_tell": 1}, "mean_difference": -0.016, "mean_absolute_difference_as_percent_of_the_mean_size": 15.1, "mean_absolute_difference_in_changes_between_members_as_percent_of_their_mean_size": 89.6}}}, {"quantity": "energy per atom over the bulk metal, in eV", "methods_and_checks": ["Slab DFT in our DFT code, on the lowest flat and heaped clusters that a search with learned potentials and DFT found. Each semilocal method relaxed those, and any hybrid's or VASP's values are single points. A positive binding is a gain. One that breaks or much stretches a bond of the slab counts as reacted, and is used only where no other was found, or where most clusters react. A cluster is heaped if an atom sits on top of others, or stands over 1.2 Å above one and clearly further from the slab, so an upright one counts. Any other is called flat, and can be tilted, puckered or even three-dimensional. Either may be a saddle. This method missed our own marks against measurements. In r²SCAN+rVV10, dimers' binding on metals had a median error of 47% (0.09 eV; always guessing the measured median gives 34%), too strong in 6 of 14, with the right sign in 10 of 11 changes over 0.1 eV. Lone atoms' binding, nearly all on metals, had a median error of 26% (0.53 eV; always guessing the measured median gives 15%), too strong in 21 of 26, with the right sign in 48 of 62 changes over 0.1 eV. Whether the flat cluster of six is the lower gave the observed wetting in 50 of 59 pairs, and wrongly said 'wets' in 9 and 'does not wet' in 0, while guessing that metals alone are wetted gets 50. No nitride, silica or passivated face was among these. The search can miss a form's lowest cluster, and the slab, its mesh or a sheet's cell can be too small. A search of twice the effort from another seed, on 25 random pairs whose surface mostly stays intact, ended over 0.1 eV lower for 8 of 129 structures and as much higher for 1 (by at most 1.2 eV, or 11% of that one's binding against free atoms). It found 6 forms that the first hadn't, and missed 3. With a denser mesh (and a metal one layer thicker) or a wider sheet, the binding per atom of 12 clusters of four against free atoms moved by at most 0.09 eV (2%). Heaped less flat moved by at most 0.11 eV (10% of its mean size), but for one case whose new search missed the lowest heap, by 2.0 eV."], "members": [{"member": "2 atoms", "note": "Its own record lists doubts.", "PBEsol": -0.25, "r²SCAN+rVV10": -0.09, "RPBE": -0.18}, {"member": "3 atoms", "note": "Its own record lists doubts.", "PBEsol": -0.32, "r²SCAN+rVV10": -0.19, "RPBE": -0.28}, {"member": "4 atoms", "note": "Its own record lists doubts.", "PBEsol": -0.36, "r²SCAN+rVV10": -0.26, "RPBE": -0.31}, {"member": "5 atoms", "note": "Its own record lists doubts.", "PBEsol": -0.4, "r²SCAN+rVV10": -0.31, "RPBE": -0.36}, {"member": "6 atoms", "note": "A reacted structure lies 0.4 eV lower in PBEsol. Its own record lists doubts.", "PBEsol": -0.42, "r²SCAN+rVV10": -0.34, "RPBE": -0.4}], "agreement": {"margin": 0.04, "all methods": {"on_each_member's_sign": {"agree": 5, "disagree": 0}, "on_each_pair's_order": {"agree": 7, "disagree": 0, "too_close_to_tell": 3}}, "r²SCAN+rVV10 against PBEsol": {"on_each_member's_sign": {"agree": 5, "disagree": 0}, "on_each_pair's_order": {"agree": 7, "disagree": 0, "too_close_to_tell": 3}, "mean_difference": 0.112, "mean_absolute_difference_as_percent_of_the_mean_size": 32.0, "mean_absolute_difference_in_changes_between_members_as_percent_of_their_mean_size": 47.6}, "RPBE against PBEsol": {"on_each_member's_sign": {"agree": 5, "disagree": 0}, "on_each_pair's_order": {"agree": 7, "disagree": 0, "too_close_to_tell": 3}, "mean_difference": 0.044, "mean_absolute_difference_as_percent_of_the_mean_size": 12.6, "mean_absolute_difference_in_changes_between_members_as_percent_of_their_mean_size": 26.2}}}, {"quantity": "heaped less flat, for the whole cluster (positive if flat is lower), in eV", "methods_and_checks": ["Slab DFT in our DFT code, on the lowest flat and heaped clusters that a search with learned potentials and DFT found. Each semilocal method relaxed those, and any hybrid's or VASP's values are single points. A positive binding is a gain. One that breaks or much stretches a bond of the slab counts as reacted, and is used only where no other was found, or where most clusters react. A cluster is heaped if an atom sits on top of others, or stands over 1.2 Å above one and clearly further from the slab, so an upright one counts. Any other is called flat, and can be tilted, puckered or even three-dimensional. Either may be a saddle. This method missed our own marks against measurements. In r²SCAN+rVV10, dimers' binding on metals had a median error of 47% (0.09 eV; always guessing the measured median gives 34%), too strong in 6 of 14, with the right sign in 10 of 11 changes over 0.1 eV. Lone atoms' binding, nearly all on metals, had a median error of 26% (0.53 eV; always guessing the measured median gives 15%), too strong in 21 of 26, with the right sign in 48 of 62 changes over 0.1 eV. Whether the flat cluster of six is the lower gave the observed wetting in 50 of 59 pairs, and wrongly said 'wets' in 9 and 'does not wet' in 0, while guessing that metals alone are wetted gets 50. No nitride, silica or passivated face was among these. The search can miss a form's lowest cluster, and the slab, its mesh or a sheet's cell can be too small. A search of twice the effort from another seed, on 25 random pairs whose surface mostly stays intact, ended over 0.1 eV lower for 8 of 129 structures and as much higher for 1 (by at most 1.2 eV, or 11% of that one's binding against free atoms). It found 6 forms that the first hadn't, and missed 3. With a denser mesh (and a metal one layer thicker) or a wider sheet, the binding per atom of 12 clusters of four against free atoms moved by at most 0.09 eV (2%). Heaped less flat moved by at most 0.11 eV (10% of its mean size), but for one case whose new search missed the lowest heap, by 2.0 eV."], "members": [{"member": "5 atoms", "note": "Its own record lists doubts.", "PBEsol": 1.37, "r²SCAN+rVV10": 1.34, "RPBE": 1.28}, {"member": "6 atoms", "note": "A reacted structure lies 0.4 eV lower in PBEsol. Its own record lists doubts.", "PBEsol": 0.44, "r²SCAN+rVV10": 0.27, "RPBE": 0.48}], "agreement": {"margin": 0.05, "all methods": {"on_each_member's_sign": {"agree": 2, "disagree": 0}, "on_each_pair's_order": {"agree": 1, "disagree": 0}}, "r²SCAN+rVV10 against PBEsol": {"on_each_member's_sign": {"agree": 2, "disagree": 0}, "on_each_pair's_order": {"agree": 1, "disagree": 0}, "mean_difference": -0.1, "mean_absolute_difference_as_percent_of_the_mean_size": 11.0, "mean_absolute_difference_in_changes_between_members_as_percent_of_their_mean_size": 15.1}, "RPBE against PBEsol": {"on_each_member's_sign": {"agree": 2, "disagree": 0}, "on_each_pair's_order": {"agree": 1, "disagree": 0}, "mean_difference": -0.025, "mean_absolute_difference_as_percent_of_the_mean_size": 7.2, "mean_absolute_difference_in_changes_between_members_as_percent_of_their_mean_size": 14.0}}}]}